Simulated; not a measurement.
{"material": "P4₂/mnm TaO₂(100) on P6₃/m Si₃N₄(10-10)", "family": "metals on semiconductors and insulators", "design": {"substrate": "Si3N4", "film": "TaO2", "fit": 1}, "method": "One abrupt interface between two stoichiometric slabs in vacuum, at 0 K, with the film strained to the substrate. Indices are on the axes of each space group's standard setting. Each crystal was relaxed beforehand in r²SCAN+rVV10 in VASP. The learned potential PET-MAD ranked its faces and endings, and with D3 chose the arrangement, and but for magnetic metals and some other magnets set the film's thinning and inner displacements and each slab's far face, which DFT holds as they are. r²SCAN+rVV10 in our DFT code (PAW, 480 eV, dipole correction) relaxed up to 6 Å on each side of the interface, and the same atoms of each slab alone, for up to three pairs of endings. The values are those of the pair with the highest work of separation less the cost of its two cuts, which is the potential's less what the bare slabs gain in DFT. Band edges are those of the unstrained bulk crystals in HSE06, plus any spin–orbit shift from r²SCAN in VASP, lined up by the atoms' potentials in each slab's middle, and followed to the interface along any field there.", "check_against_measurements": {"summary": "The barriers were compared with published measurements on 249 pairs, whatever face was measured and with a pair's two barriers related by its measured gap, and were 0.45 eV off for electrons and 0.53 for holes (root mean square), with the largest misses on wide gaps. Their differences between two substrates under one metal beat predicting none, though for electrons only narrowly without the gaps of over 5 eV, but those between two metals on one substrate didn't: they were 0.44 eV off against 0.38, though 70% of those measured at 0.2 eV or more had the right sign. The works were compared with those of 62 pairs, mostly from liquid drops on ceramics or glass and then raised by 28% (the median by which the solid metals' calculated surface energies exceed their liquids' measured surface tensions), and were 0.76 J/m² too high on average, most of all on nitrides, SiC and diamond, and their differences were worse than predicting none (1.04 against 0.54 J/m²). The dipole is unchecked. Where two metals' barriers were calculated to differ by 0.65 eV or more, the measured difference was typically a third of that, so a ranking of metals is the calculation's, and may not hold in real contacts. The 25 electron barriers that were calculated at 0.6 eV or less, with 1.5 eV or more for holes, were 0.5 eV too low on average. About a fifth of the library was added after this comparison: most of its magnets, ordered alloys and semimetals, every crystal of over 24 atoms, and those with Pr, Nd or a noble gas. Eleven electron barriers with those metals, seven of them Cr's, were then 0.77 eV off, or 0.43 without Cr on BN, which was 2.2 eV too low. Three more were stopped unfinished.", "properties": {"electron barrier": {"bar": "missed, with an error in a change of substrate of 0.63 eV, against a bar of 0.40 and 1.31 for predicting no change", "least_change_taken_as_resolved": "0.65 eV"}, "hole barrier": {"bar": "missed, with an error in a change of substrate of 0.80 eV, against a bar of 0.40 and 1.71 for predicting no change", "least_change_taken_as_resolved": "0.8 eV"}}, "failed": {"a barrier's change between two metals on one substrate": "an error of 0.44 eV, against a bar of 0.40 and 0.38 for predicting no change", "work of separation": "an error in a change of 1.04 J/m², against a bar of 0.45 and 0.54 for predicting no change"}}, "known_limit": "Against measurements of liquid metals on crystals with a gap, this method's works of separation did worse than predicting no change. They are those of ideal, clean faces, and can be many times the measured ones, above all on diamond, SiC and nitrides.", "warnings": ["Nothing tests how far the two crystals would react in time, or whether this interface could be grown. Other faces, endings or oxygen contents can give very different values."], "caution": "Some of these results are doubtful; see the notes after them.", "substrate": {"formula": "Si3N4", "space_group": "P6_3/m", "lattice_lengths_A": [7.597, 7.597, 2.903], "face": "(10-10)", "cells_in_the_ending": 1, "outer_planes_before_relaxing": "Si, N₃ at 0.6 Å, Si at 1.1 Å, Si at 1.5 Å", "on_the_relaxed_bare_face": "each element's outermost atom lies at a depth of 0.0 Å for N and 0.5 Å for Si", "hse06_gap_eV": 5.79, "r2scan_rvv10_gap_without_spin_orbit_coupling_eV": 4.97, "spin_orbit_coupling_included": false, "bare_ionisation_energy_eV": 8.13, "bare_electron_affinity_eV": 2.34}, "film": {"formula": "TaO2", "space_group": "P4_2/mnm", "lattice_lengths_A": [4.948, 4.948, 2.853], "face": "(100)", "cells_in_the_ending": 1, "outer_planes_before_relaxing": "O, Ta at 1.1 Å, O at 2.1 Å, O at 2.5 Å", "on_the_relaxed_bare_face": "each element's outermost atom lies at a depth of 0.0 Å for O and 1.2 Å for Ta", "note": "The lattice lengths are the unstrained crystal's, and the bare levels the strained film's.", "bare_work_function_eV": 4.14}, "fit": "3 cells of TaO₂(100) on 2 of Si₃N₄(10-10), with [001] along [0001], in 44.1 Å² and 129 atoms; the film is strained by +2.4% and +1.7% in the plane and −3.0% along its normal", "values": {"electron_barrier_eV": 3.25, "hole_barrier_eV": 2.54, "work_of_separation_J_per_m2": 2.47, "shortest_distance_across_A": 1.63, "interface_dipole_eV": -1.46}, "standard_errors": {}, "definitions": {"electron_barrier_eV": "The substrate's conduction edge less the Fermi level.", "hole_barrier_eV": "The Fermi level less the substrate's valence edge.", "work_of_separation_J_per_m2": "The energy to part the interface into two relaxed slabs, with the film still strained.", "shortest_distance_across_A": "The shortest distance between an atom of the substrate and one of the film.", "interface_dipole_eV": "How far joining raises the film's levels against the substrate's, from where a common vacuum level puts them."}, "search": ["the learned potential PET-MAD, with D3's dispersion, relaxed 32 placings, and has a work of separation of 1.81 J/m² for this one", "Si₃N₄ ends, before relaxing and in one cell of its face, in Si, N₃ at 0.6 Å, Si at 1.1 Å, Si at 1.5 Å", "TaO₂ ends, before relaxing and in one cell of its face, in O, Ta at 1.1 Å, O at 2.1 Å, O at 2.5 Å"], "other_endings": [], "bonding": "shortest distance across 1.63 Å (O–Si, the film's atom first); contacts within 1.17 times their covalent radii and 0.7 Å of both atoms' shortest: O–Si 4.5 per nm² at 1.63–1.65 Å, Ta–N 6.8 per nm² at 2.12–2.50 Å", "structure": {"cell_A": [[2.903, 0.0, 0.0], [0.0, 15.194, 0.0], [0.0, 0.0, 44.8]], "symbols": "Si N N N Si Si N N Si Si N N N Si Si N N N Si Si N N Si Si N N N Si Si N N N Si Si N N Si Si N N N Si Si N N N Si Si N N Si Si N N N Si Si N N N Si Si N N Si Si N N N Si Si N N N Si Si N N Si Si N N N Si O Ta O O Ta O O Ta O O Ta O O Ta O O Ta O O Ta O O Ta O O Ta O O Ta O O Ta O O Ta O O Ta O O Ta O O Ta O", "substrate_atoms": 84, "positions_from_the_learned_potential_A": [[0.72, 7.37, 7.22], [2.18, 3.79, 7.04], [2.18, 6.57, 7.15], [0.73, 1.39, 7.34], [2.18, 2.33, 7.74], [2.18, 5.01, 8.11], [0.73, 5.27, 9.06], [2.18, 2.35, 9.5], [0.73, 2.41, 10.44], [0.72, 5.4, 10.8], [2.18, 6.23, 11.24], [0.73, 1.01, 11.46], [0.73, 3.8, 11.47], [2.18, 0.22, 11.95], [0.73, 3.58, 13.19], [2.18, 7.6, 13.67], [2.18, 2.78, 13.69], [0.73, 5.17, 13.89], [2.18, 6.0, 14.34], [2.18, 1.38, 14.71], [0.73, 1.41, 15.66], [2.18, 6.19, 16.06], [0.73, 6.22, 17.01], [0.73, 1.59, 17.38], [2.18, 2.43, 17.83], [0.73, 4.82, 18.03], [0.73, 0.0, 18.05], [2.18, 4.01, 18.53], [0.73, 7.38, 19.77], [2.18, 3.76, 20.2], [2.18, 6.58, 20.23], [0.73, 1.34, 20.63], [2.18, 2.24, 21.0], [2.18, 5.15, 21.16], [0.73, 5.17, 22.06], [2.18, 2.81, 22.69], [0.73, 2.86, 23.63], [0.73, 5.69, 23.66], [2.18, 6.66, 23.78], [0.73, 1.16, 24.18], [0.72, 4.3, 24.77], [2.18, 0.36, 24.59], [0.72, 14.96, 7.22], [2.18, 11.39, 7.04], [2.18, 14.16, 7.15], [0.73, 8.99, 7.34], [2.18, 9.93, 7.74], [2.18, 12.61, 8.11], [0.73, 12.87, 9.06], [2.18, 9.95, 9.5], [0.73, 10.01, 10.44], [0.72, 13.0, 10.8], [2.18, 13.83, 11.24], [0.73, 8.61, 11.46], [0.73, 11.4, 11.47], [2.18, 7.81, 11.95], [0.73, 11.18, 13.19], [2.18, 15.19, 13.67], [2.18, 10.37, 13.69], [0.73, 12.77, 13.89], [2.18, 13.6, 14.34], [2.18, 8.97, 14.71], [0.73, 9.0, 15.66], [2.18, 13.79, 16.06], [0.73, 13.82, 17.01], [0.73, 9.19, 17.38], [2.18, 10.03, 17.83], [0.73, 12.42, 18.03], [0.73, 7.6, 18.05], [2.18, 11.61, 18.53], [0.73, 14.98, 19.77], [2.18, 11.37, 20.28], [2.18, 14.16, 20.28], [0.73, 8.95, 20.5], [2.18, 9.77, 20.94], [2.18, 12.76, 21.3], [0.73, 12.77, 22.27], [2.18, 9.81, 22.72], [0.73, 10.0, 23.65], [0.73, 12.9, 24.01], [2.18, 13.84, 24.4], [0.73, 8.75, 25.07], [0.73, 11.32, 24.69], [2.18, 7.74, 25.09], [2.18, 9.94, 37.76], [0.73, 10.27, 36.52], [2.17, 6.41, 35.71], [0.73, 8.81, 35.3], [2.18, 7.76, 34.17], [0.73, 6.65, 33.18], [2.18, 9.23, 32.87], [0.73, 10.27, 31.78], [2.18, 6.34, 30.73], [0.72, 8.86, 30.29], [2.18, 7.73, 29.23], [0.73, 6.53, 28.36], [2.18, 9.2, 27.61], [0.73, 10.5, 26.74], [2.17, 6.59, 26.26], [2.18, 4.88, 37.76], [0.73, 5.21, 36.52], [2.17, 1.34, 35.71], [0.73, 3.75, 35.3], [2.18, 2.69, 34.17], [0.73, 1.58, 33.18], [2.18, 4.17, 32.87], [0.73, 5.2, 31.78], [2.18, 1.24, 30.71], [0.72, 3.8, 30.4], [2.18, 2.78, 29.39], [0.72, 1.68, 28.42], [2.18, 4.02, 27.75], [0.72, 5.14, 26.76], [2.18, 0.59, 26.25], [2.18, 15.01, 37.76], [0.73, 0.15, 36.52], [2.17, 11.47, 35.71], [0.73, 13.88, 35.3], [2.18, 12.82, 34.17], [0.73, 11.71, 33.18], [2.18, 14.3, 32.87], [0.73, 0.14, 31.78], [2.18, 11.42, 31.0], [0.73, 13.83, 30.41], [2.18, 12.61, 29.48], [0.73, 11.42, 28.71], [2.18, 13.94, 28.0], [0.73, 0.04, 27.54], [2.18, 11.7, 26.75]], "relaxed_positions_A": [[0.72, 7.37, 7.22], [2.18, 3.79, 7.04], [2.18, 6.57, 7.15], [0.73, 1.39, 7.34], [2.18, 2.33, 7.74], [2.18, 5.01, 8.11], [0.73, 5.27, 9.06], [2.18, 2.35, 9.5], [0.73, 2.41, 10.44], [0.72, 5.4, 10.8], [2.18, 6.23, 11.24], [0.73, 1.01, 11.46], [0.73, 3.8, 11.47], [2.18, 0.22, 11.95], [0.73, 3.58, 13.19], [2.18, 7.6, 13.67], [2.18, 2.78, 13.69], [0.73, 5.17, 13.89], [2.18, 6.0, 14.34], [2.18, 1.38, 14.71], [0.73, 1.41, 15.66], [2.18, 6.19, 16.06], [0.73, 6.22, 17.01], [0.73, 1.59, 17.38], [2.18, 2.43, 17.83], [0.73, 4.82, 18.03], [0.73, 0.0, 18.05], [2.18, 4.01, 18.53], [0.73, 7.38, 19.77], [2.18, 3.75, 20.19], [2.18, 6.57, 20.2], [0.73, 1.34, 20.6], [2.18, 2.23, 21.01], [2.18, 5.15, 21.15], [0.73, 5.18, 22.03], [2.18, 2.78, 22.68], [0.73, 2.83, 23.63], [0.73, 5.71, 23.62], [2.18, 6.68, 23.72], [0.73, 1.19, 24.25], [0.73, 4.3, 24.7], [2.18, 0.4, 24.72], [0.72, 14.96, 7.22], [2.18, 11.39, 7.04], [2.18, 14.16, 7.15], [0.73, 8.99, 7.34], [2.18, 9.93, 7.74], [2.18, 12.61, 8.11], [0.73, 12.87, 9.06], [2.18, 9.95, 9.5], [0.73, 10.01, 10.44], [0.72, 13.0, 10.8], [2.18, 13.83, 11.24], [0.73, 8.61, 11.46], [0.73, 11.4, 11.47], [2.18, 7.81, 11.95], [0.73, 11.18, 13.19], [2.18, 15.19, 13.67], [2.18, 10.37, 13.69], [0.73, 12.77, 13.89], [2.18, 13.6, 14.34], [2.18, 8.97, 14.71], [0.73, 9.0, 15.66], [2.18, 13.79, 16.06], [0.73, 13.82, 17.01], [0.73, 9.19, 17.38], [2.18, 10.03, 17.83], [0.73, 12.42, 18.03], [0.73, 7.6, 18.05], [2.18, 11.61, 18.53], [0.73, 14.98, 19.77], [2.18, 11.37, 20.27], [2.18, 14.15, 20.27], [0.73, 8.94, 20.53], [2.18, 9.78, 20.98], [2.18, 12.76, 21.32], [0.73, 12.76, 22.28], [2.18, 9.9, 22.75], [0.73, 10.08, 23.71], [0.73, 12.97, 24.04], [2.18, 13.89, 24.38], [0.73, 8.76, 25.03], [0.73, 11.4, 24.76], [2.18, 7.76, 25.04], [2.18, 9.75, 37.5], [0.72, 10.09, 36.26], [2.17, 6.22, 35.45], [0.72, 8.62, 35.04], [2.18, 7.57, 33.91], [0.73, 6.46, 32.91], [2.18, 9.04, 32.61], [0.73, 10.08, 31.52], [2.18, 6.12, 30.53], [0.73, 8.64, 30.15], [2.18, 7.72, 29.0], [0.73, 6.64, 28.18], [2.18, 9.17, 27.61], [0.73, 10.58, 26.74], [2.18, 6.55, 26.17], [2.18, 4.69, 37.5], [0.72, 5.02, 36.26], [2.17, 1.15, 35.45], [0.72, 3.56, 35.04], [2.18, 2.5, 33.91], [0.73, 1.39, 32.91], [2.18, 3.98, 32.61], [0.73, 5.01, 31.52], [2.18, 0.98, 30.57], [0.73, 3.53, 30.2], [2.18, 2.59, 28.98], [0.73, 2.52, 27.48], [2.18, 4.42, 27.87], [0.73, 5.07, 26.67], [2.18, 0.55, 26.34], [2.18, 14.82, 37.5], [0.72, -0.04, 36.26], [2.17, 11.28, 35.45], [0.72, 13.69, 35.04], [2.18, 12.63, 33.91], [0.73, 11.52, 32.91], [2.18, 14.11, 32.61], [0.73, -0.05, 31.52], [2.18, 11.17, 30.71], [0.73, 13.43, 30.26], [2.18, 12.52, 29.08], [0.73, 11.2, 28.75], [2.18, 14.37, 28.39], [0.73, 0.5, 27.8], [2.18, 12.07, 27.07]], "largest_force_eV_per_A": 0.07}, "notes_on_the_results": {"warnings": ["Alone, the slab of Si₃N₄ has states deep in its gap, as a face that isn't fully reconstructed does. Its bare levels, the dipole and the work may therefore be far from a real surface's, and so may the line-up where the crystals hardly bond.", "The joined cell has rearranged, moving an atom of O in TaO₂ by 1.7 Å, and another search could end elsewhere."]}, "run_times": ["structure search with the learned potential PET-MAD and D3 (129 atoms): 686 s on 16 vCPUs (AMD EPYC).", "r²SCAN+rVV10 potentials and edges of a bulk crystal in our DFT code (14 atoms): 7 s on 16 vCPUs (AMD EPYC).", "HSE06 band edges of a bulk crystal in our DFT code (14 atoms): 12 s on 16 vCPUs (AMD EPYC).", "r²SCAN+rVV10 relaxation of a slab in our DFT code, 4 runs (45 to 129 atoms): 53 to 847 s each on 16 vCPUs (AMD EPYC, Intel Xeon).", "r²SCAN+rVV10 single point of a slab in our DFT code, 3 runs (45 to 129 atoms): 33 to 133 s each on 16 vCPUs (AMD EPYC, Intel Xeon)."]}